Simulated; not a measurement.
{"formula": "Fr3PaF8", "space_group": "I4/mmm", "property": "effective masses", "method": {"name": "r²SCAN without spin–orbit coupling or phonons, as the bare bands' conductivity masses, averaged over each edge's carriers at 300 K", "program": "The DFT code and BoltzTraP2 26.3.1"}, "notes": ["A carrier's mass is the harmonic mean over directions.", "The distance to the next band is the least at one k-point, among the states within 0.1 eV of the edge.", "Values are capped at 50 mₑ. A heavier mass is only rough, and the interpolation's noise can make it far too light.", "In reality an actinide's 5f bands are much changed by spin–orbit coupling and by correlation, which are left out, so the figures for any edge that is made of them are only a rough guide.", "Coordinates of k are in the reciprocal axes of the conventional cell.", "The remaining notes are on the crystal's structure and ground state.", "Nearly all the compounds of Fr from which the hull is built are copies of like elements' compounds, so a missing competing phase is likelier than usual.", "Few compounds of Pa have been made, so a missing competing phase is likelier than usual.", "Where empty 5f levels set the gap, that in r²SCAN can be far narrower than a hybrid functional's, and we haven't tested it against measurement.", "With spin–orbit coupling a gap in r²SCAN is usually too narrow, so it needn't be nearer the real one than the gap without."], "caution": "Some of these results are doubtful; see the notes after them.", "structure": {"cell": {"a": 6.604, "c": 12.934}, "sites": [["Fr", "2a", 0, 0, 0], ["Fr", "4d", 0, 0.5, 0.25], ["Pa", "2b", 0, 0, 0.5], ["F", "16m", 0.1939, 0.1939, 0.4009]], "relaxed_in": "r²SCAN", "starting_structure": "a guess, made by putting other elements into another crystal's structure, with its cell estimated from like compounds, by learned potentials and a fit to DFT's volumes"}, "values": {"electron_mass_mₑ": "over 50", "electron_masses_by_direction_mₑ": {"in the ab plane": "over 50", "along c": "over 50"}, "electron_density_of_states_mass_mₑ": "over 50", "conduction_bottom_at": "Γ", "distance_to_the_next_conduction_band_eV": 0.0, "hole_mass_mₑ": 25, "hole_masses_by_direction_mₑ": {"in the ab plane": 18, "along c": "over 50"}, "hole_density_of_states_mass_mₑ": 23, "effective_density_of_valence_states_at_300_K_per_cm3": 2.8e+21, "valence_top_at": "zone-boundary point k = (0.5, 0.5, 0)", "distance_to_the_next_valence_band_eV": 0.0}, "ground_state": {"method": "r²SCAN", "program": "dft", "energy_above_hull_meV_per_atom": 0, "magnetic_order": "none"}, "notes_on_the_results": {"notes": ["The conduction band comes within 0.02 eV of its bottom at the zone-boundary point k = (0.5, 0.5, 0) too.", "Electrons, whose edge lies at Γ: 220 mₑ in the ab plane and 410 along c, with a harmonic mean of 260. Their band comes within 0.02 eV of that edge at the zone-boundary point k = (0.5, 0.5, 0), where the gap counts as direct. Their density-of-states mass, with all bands and valleys, is 63 mₑ. At the edge's own wavevector, the next band lies 0.03 eV higher. Among the states within 0.1 eV of the edge, that vertical distance falls to zero.", "Holes, whose edge lies at the zone-boundary point k = (0.5, 0.5, 0): 18.5 mₑ in the ab plane and 81 along c, with a harmonic mean of 24.9. Their density-of-states mass, with all bands and valleys, is 23.1 mₑ. At the edge's own wavevector, the next band lies 0.04 eV lower. Among the states within 0.1 eV of the edge, that vertical distance falls to zero.", "With spin–orbit coupling the conduction bottom is at the zone-boundary point k = (0.5, 0, 0.5), so the electrons' masses may differ from these."], "on_the_method": {"known_error": "We have no test on bands as narrow as its electrons' and holes', whose masses depend strongly on the functional, and whose real carriers often hop as small polarons."}}, "run_times": {"this_property": ["r²SCAN single point with band energies (12 atoms, 32 k-points, bands at 27 k-points): 16 s on 4 vCPUs (Intel Xeon).", "r²SCAN single point with band energies, 3 runs (12 atoms, 32 k-points): from 11 s (bands at 129 k-points) to 28 s (bands at 320 k-points) on 16 vCPUs, summing to 57 s.", "BoltzTraP2, band interpolation and Boltzmann transport (12 atoms, 14 bands, 116 irreducible k-points): 9 s on 4 vCPUs (Intel Xeon).", "Together these used 17 vCPU-minutes."]}}